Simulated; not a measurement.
{"material": "Fm-3m Fe₃Si(110) on Pbam PbZrO₃(001)", "family": "metals on semiconductors and insulators", "design": {"substrate": "PbZrO3", "film": "Fe3Si", "fit": 1}, "method": "One abrupt interface between two stoichiometric slabs in vacuum, at 0 K, with the film strained to the substrate. Indices are on the axes of each space group's standard setting. Each crystal was relaxed beforehand in r²SCAN+rVV10 in VASP. The learned potential PET-MAD ranked its faces and endings, and with D3 chose the arrangement, and but for magnetic metals and some other magnets set the film's thinning and inner displacements and each slab's far face, which DFT holds as they are. r²SCAN+rVV10 in our DFT code (PAW, 480 eV, dipole correction) relaxed up to 6 Å on each side of the interface, and the same atoms of each slab alone, for up to three pairs of endings. The values are those of the pair with the highest work of separation less the cost of its two cuts, which is the potential's less what the bare slabs gain in DFT. Band edges are those of the unstrained bulk crystals in HSE06, plus any spin–orbit shift from r²SCAN in VASP, lined up by the atoms' potentials in each slab's middle, and followed to the interface along any field there.", "check_against_measurements": {"summary": "The barriers were compared with published measurements on 249 pairs, whatever face was measured and with a pair's two barriers related by its measured gap, and were 0.45 eV off for electrons and 0.53 for holes (root mean square), with the largest misses on wide gaps. Their differences between two substrates under one metal beat predicting none, though for electrons only narrowly without the gaps of over 5 eV, but those between two metals on one substrate didn't: they were 0.44 eV off against 0.38, though 70% of those measured at 0.2 eV or more had the right sign. The works were compared with those of 62 pairs, mostly from liquid drops on ceramics or glass and then raised by 28% (the median by which the solid metals' calculated surface energies exceed their liquids' measured surface tensions), and were 0.76 J/m² too high on average, most of all on nitrides, SiC and diamond, and their differences were worse than predicting none (1.04 against 0.54 J/m²). The dipole is unchecked. Where two metals' barriers were calculated to differ by 0.65 eV or more, the measured difference was typically a third of that, so a ranking of metals is the calculation's, and may not hold in real contacts. The 25 electron barriers that were calculated at 0.6 eV or less, with 1.5 eV or more for holes, were 0.5 eV too low on average. About a fifth of the library was added after this comparison: most of its magnets, ordered alloys and semimetals, every crystal of over 24 atoms, and those with Pr, Nd or a noble gas. Eleven electron barriers with those metals, seven of them Cr's, were then 0.77 eV off, or 0.43 without Cr on BN, which was 2.2 eV too low. Three more were stopped unfinished.", "properties": {"electron barrier": {"bar": "missed, with an error in a change of substrate of 0.63 eV, against a bar of 0.40 and 1.31 for predicting no change", "least_change_taken_as_resolved": "0.65 eV"}, "hole barrier": {"bar": "missed, with an error in a change of substrate of 0.80 eV, against a bar of 0.40 and 1.71 for predicting no change", "least_change_taken_as_resolved": "0.8 eV"}}, "failed": {"a barrier's change between two metals on one substrate": "an error of 0.44 eV, against a bar of 0.40 and 0.38 for predicting no change", "work of separation": "an error in a change of 1.04 J/m², against a bar of 0.45 and 0.54 for predicting no change"}}, "known_limit": "Against measurements of liquid metals on crystals with a gap, this method's works of separation did worse than predicting no change. They are those of ideal, clean faces, and can be many times the measured ones, above all on diamond, SiC and nitrides.", "warnings": ["r²SCAN often makes a magnetic metal's moments too large, as it may Fe₃Si's.", "Only those faces of PbZrO₃ that have small cells were tried, so it may have one of lower energy.", "Nothing tests how far the two crystals would react in time, or whether this interface could be grown. Other faces, endings or oxygen contents can give very different values."], "substrate": {"formula": "PbZrO3", "space_group": "Pbam", "lattice_lengths_A": [5.88, 11.804, 8.193], "face": "(001)", "cells_in_the_ending": 1, "outer_planes_before_relaxing": "O₄, Zr₄O₄ at 0.5 Å, Pb₄O₄ at 2.4 Å", "on_the_relaxed_bare_face": "each element's outermost atom lies at a depth of 0.0 Å for O, 0.4 Å for Zr and 2.2 Å for Pb", "hse06_gap_eV": 3.53, "r2scan_rvv10_gap_without_spin_orbit_coupling_eV": 3.12, "spin_orbit_coupling_included": true, "bare_ionisation_energy_eV": 5.81, "bare_electron_affinity_eV": 2.28}, "film": {"formula": "Fe3Si", "space_group": "Fm-3m", "lattice_lengths_A": [5.609, 5.609, 5.609], "face": "(110)", "cells_in_the_ending": 1, "outer_planes_before_relaxing": "Fe₃Si, Fe₃Si at 2.0 Å", "on_the_relaxed_bare_face": "each element's outermost atom lies at a depth of 0.0 Å for Fe and 0.1 Å for Si", "note": "The lattice lengths are the unstrained crystal's, and the bare levels the strained film's.", "bare_work_function_eV": 4.79}, "fit": "3 cells of Fe₃Si(110) on 1 of PbZrO₃(001), with [001] along [100], in 69.4 Å² and 192 atoms; the film is strained by +4.9% and −0.8% in the plane and −2.2% along its normal", "values": {"electron_barrier_eV": 0.86, "hole_barrier_eV": 2.68, "work_of_separation_J_per_m2": 1.53, "shortest_distance_across_A": 1.97, "interface_dipole_eV": 1.65}, "standard_errors": {"work_of_separation_J_per_m2": 0.03, "electron_barrier_eV": 0.04, "hole_barrier_eV": 0.04, "interface_dipole_eV": 0.02}, "definitions": {"electron_barrier_eV": "The substrate's conduction edge less the Fermi level.", "hole_barrier_eV": "The Fermi level less the substrate's valence edge.", "work_of_separation_J_per_m2": "The energy to part the interface into two relaxed slabs, with the film still strained.", "shortest_distance_across_A": "The shortest distance between an atom of the substrate and one of the film.", "interface_dipole_eV": "How far joining raises the film's levels against the substrate's, from where a common vacuum level puts them.", "standard_errors": "Rough allowances for tied endings, a field in a slab, charge in r²SCAN's bands or a semimetal's gap on the k-mesh. They aren't statistical, and leave out the method's own error."}, "search": ["the learned potential PET-MAD, with D3's dispersion, relaxed 30 placings of 3 pairs of endings, and has a work of separation of 1.56 J/m² for this one", "PbZrO₃ ends, before relaxing and in one cell of its face, in O₄, Zr₄O₄ at 0.5 Å, Pb₄O₄ at 2.4 Å", "Fe₃Si ends, before relaxing and in one cell of its face, in Fe₃Si, Fe₃Si at 2.0 Å", "the potential has no spin, and was given Cr in place of Fe", "in the search, magnetic Fe₃Si kept its bulk's structure throughout"], "other_endings": ["in the same DFT with PbZrO₃ ending in Zr₄O₄, O₄ at 0.5 Å, Pb₄O₄ at 2.3 Å, which ranks 0.06 J/m² behind: electron barrier 0.93 eV, hole barrier 2.60 eV, dipole +1.61 eV and work of separation 1.48 J/m², with a bare ionisation energy of 5.78 eV for PbZrO₃ and Fe–O nearest across (its joined cell's furthest atom, of O, moved 0.60 Å)", "in the same DFT with PbZrO₃ ending in Pb₄O₄, Zr₄O₄ at 1.9 Å, O₄ at 2.3 Å, which ranks 0.42 J/m² behind: electron barrier 1.08 eV, hole barrier 2.46 eV, dipole +1.88 eV and work of separation 1.12 J/m², with a bare ionisation energy of 5.37 eV for PbZrO₃ and Fe–O nearest across (its joined cell's furthest atom, of O, moved 0.89 Å)", "another pair of endings ties with the first, in this ranking or in the potential's alone, so its values could have come first"], "bonding": "shortest distance across 1.97 Å (Fe–O, the film's atom first); contacts within 1.17 times their covalent radii and 0.7 Å of both atoms' shortest: Fe–O 8.6 per nm² at 1.97–2.11 Å, Fe–Zr 2.9 per nm² at 2.68–3.05 Å, Si–Zr 2.9 per nm² at 2.70–2.97 Å", "magnetism": ["bulk Fe₃Si is ferromagnetic, with 2.1 to 2.6 µB on Fe and 6.5 µB for each formula unit, which came lowest from 10 collinear starts in VASP's r²SCAN before it was relaxed, by 89 meV for each magnetic atom; longer and non-collinear orders weren't tried, and the real crystal's may differ", "in our DFT code's spheres, which differ from VASP's, its magnetic atoms nearest the interface have 2.5 to 2.9 µB on Fe, against 2.7 to 2.8 µB on Fe at the bare face; inside the slab they have 2.1 to 2.7 µB on Fe", "with spins started as in the bulk, the joined cell has 129.0 µB, and its parts 128.8"], "moments_of_the_structures_atoms_bohr_magnetons": [0.0, 0.0, 0.0, 0.0, -0.0, -0.0, -0.0, -0.0, -0.0, 0.0, -0.0, -0.0, 0.0, 0.0, 0.0, 0.0, -0.0, -0.0, -0.0, -0.0, 0.0, 0.0, 0.0, 0.0, -0.0, -0.0, -0.0, -0.0, -0.0, -0.0, -0.0, -0.0, 0.0, 0.0, 0.0, 0.0, -0.0, -0.0, -0.0, -0.0, 0.0, 0.0, 0.0, 0.0, -0.0, -0.0, -0.0, -0.0, -0.0, -0.0, -0.0, -0.0, 0.0, -0.0, 0.0, -0.0, -0.0, -0.0, -0.0, -0.0, 0.0, 0.0, 0.0, 0.0, -0.0, -0.0, 0.0, -0.0, -0.0, -0.0, 0.0, -0.0, -0.0, 0.0, -0.0, 0.0, -0.0, -0.0, -0.0, 0.0, 0.0, -0.0, 0.0, -0.0, -0.0, -0.0, 0.0, -0.0, -0.0, 0.0, 0.0, 0.0, 0.0, -0.0, -0.0, -0.0, 0.0, 0.0, 0.0, 0.0, 0.0, 0.0, 0.0, 0.0, -0.01, 0.0, 0.0, -0.01, 0.05, -0.0, -0.0, 0.05, -0.07, -0.02, -0.03, -0.03, 0.02, 0.03, 0.04, 0.04, 2.88, 2.67, 2.67, -0.1, 2.65, 2.21, 2.21, -0.09, 2.64, 2.18, 2.2, -0.09, 2.63, 2.23, 2.25, -0.08, 2.69, 2.03, 2.02, -0.08, 2.88, 2.62, 2.54, -0.05, 2.88, 2.67, 2.67, -0.1, 2.65, 2.21, 2.21, -0.09, 2.66, 2.21, 2.14, -0.09, 2.64, 2.27, 2.42, -0.07, 2.73, 2.13, 2.17, -0.07, 2.53, 2.68, 2.65, -0.09, 2.87, 2.67, 2.67, -0.1, 2.65, 2.2, 2.21, -0.09, 2.66, 2.23, 2.23, -0.09, 2.66, 2.32, 2.29, -0.09, 2.73, 2.21, 2.12, -0.08, 2.84, 2.7, 2.71, -0.04], "structure": {"cell_A": [[5.88, 0.0, 0.0], [0.0, 11.804, 0.0], [0.0, 0.0, 48.0]], "symbols": "Pb Pb Pb Pb O O O O O O O O Zr Zr Zr Zr O O O O Pb Pb Pb Pb O O O O O O O O Zr Zr Zr Zr O O O O Pb Pb Pb Pb O O O O O O O O Zr Zr Zr Zr O O O O Pb Pb Pb Pb O O O O O O O O Zr Zr Zr Zr O O O O Pb Pb Pb Pb O O O O O O O O Zr Zr Zr Zr O O O O Pb Pb Pb Pb O O O O O O O O Zr Zr Zr Zr O O O O Fe Fe Fe Si Fe Fe Fe Si Fe Fe Fe Si Fe Fe Fe Si Fe Fe Fe Si Fe Fe Fe Si Fe Fe Fe Si Fe Fe Fe Si Fe Fe Fe Si Fe Fe Fe Si Fe Fe Fe Si Fe Fe Fe Si Fe Fe Fe Si Fe Fe Fe Si Fe Fe Fe Si Fe Fe Fe Si Fe Fe Fe Si Fe Fe Fe Si", "substrate_atoms": 120, "positions_from_the_learned_potential_A": [[0.82, 1.59, 6.51], [4.79, 10.03, 6.84], [3.76, 4.32, 6.51], [1.85, 7.67, 6.85], [1.24, 9.85, 6.81], [4.61, 2.26, 6.97], [4.18, 7.85, 6.81], [1.67, 3.64, 6.97], [0.28, 0.32, 8.4], [3.23, 5.58, 8.4], [0.26, 6.09, 8.64], [3.19, 11.62, 8.64], [4.49, 7.27, 8.78], [1.43, 4.41, 8.91], [4.36, 1.49, 8.91], [1.54, 10.44, 8.77], [5.47, 9.19, 8.91], [0.03, 3.01, 9.41], [2.97, 2.89, 9.42], [2.53, 8.52, 8.91], [1.24, 1.54, 10.9], [4.63, 10.25, 10.91], [4.18, 4.36, 10.9], [1.69, 7.46, 10.91], [1.18, 10.56, 10.84], [4.71, 1.02, 10.92], [4.12, 7.15, 10.84], [1.77, 4.88, 10.92], [0.18, 2.82, 12.68], [5.7, 8.99, 12.68], [2.76, 8.72, 12.68], [3.12, 3.09, 12.68], [1.42, 4.43, 12.95], [4.46, 7.37, 12.95], [1.52, 10.34, 12.95], [4.36, 1.47, 12.95], [0.0, 5.9, 13.13], [2.94, 0.0, 13.13], [0.0, 0.0, 13.33], [2.94, 5.9, 13.33], [1.19, 1.45, 14.99], [4.69, 10.35, 14.99], [4.13, 4.45, 14.99], [1.75, 7.35, 14.99], [1.32, 9.95, 14.99], [4.56, 1.86, 14.99], [4.26, 7.76, 14.99], [1.62, 4.04, 14.99], [0.0, 0.0, 16.65], [2.94, 5.9, 16.65], [0.0, 5.9, 16.86], [2.94, 0.0, 16.86], [4.46, 7.37, 17.04], [1.42, 4.43, 17.04], [4.36, 1.47, 17.04], [1.52, 10.34, 17.04], [5.7, 8.99, 17.3], [0.18, 2.82, 17.3], [3.12, 3.09, 17.3], [2.76, 8.72, 17.3], [1.23, 1.52, 19.09], [4.65, 10.28, 19.09], [4.17, 4.38, 19.09], [1.71, 7.42, 19.09], [1.18, 10.69, 19.09], [4.7, 1.11, 19.09], [4.12, 7.01, 19.09], [1.76, 4.79, 19.09], [0.18, 2.82, 20.87], [5.7, 8.99, 20.87], [2.76, 8.72, 20.87], [3.12, 3.09, 20.87], [1.42, 4.43, 21.14], [4.46, 7.37, 21.14], [1.52, 10.34, 21.14], [4.36, 1.47, 21.14], [0.0, 5.9, 21.32], [2.94, 0.0, 21.32], [0.0, 0.0, 21.53], [2.94, 5.9, 21.53], [1.19, 1.45, 23.18], [4.69, 10.35, 23.18], [4.13, 4.45, 23.18], [1.75, 7.35, 23.18], [1.32, 9.95, 23.18], [4.56, 1.86, 23.18], [4.26, 7.76, 23.18], [1.62, 4.04, 23.18], [0.0, 0.0, 24.84], [2.94, 5.9, 24.84], [5.83, 5.8, 25.17], [2.89, 0.11, 25.13], [4.44, 7.37, 25.24], [1.47, 4.41, 25.23], [4.4, 1.5, 25.21], [1.52, 10.34, 25.23], [5.78, 8.92, 25.57], [0.31, 2.73, 25.45], [3.24, 3.15, 25.42], [2.85, 8.8, 25.52], [1.32, 1.45, 27.2], [4.56, 10.26, 27.31], [4.29, 4.5, 27.23], [1.55, 7.45, 27.3], [1.25, 10.87, 27.25], [4.79, 1.3, 27.34], [4.04, 6.83, 27.25], [1.9, 4.6, 27.33], [0.17, 2.9, 29.65], [5.8, 8.87, 28.72], [2.89, 8.82, 28.65], [3.14, 3.09, 29.63], [1.41, 4.46, 29.33], [4.43, 7.45, 29.25], [1.55, 10.34, 29.28], [4.4, 1.52, 29.33], [5.84, 5.97, 29.15], [3.1, 11.68, 29.63], [0.13, 11.73, 29.81], [2.61, 6.12, 30.16], [4.69, 3.17, 41.49], [0.28, 1.21, 41.49], [3.22, 1.21, 41.49], [1.75, 3.17, 41.49], [1.75, 1.21, 39.56], [3.22, 3.17, 39.56], [0.28, 3.17, 39.56], [4.69, 1.21, 39.56], [4.69, 3.17, 37.62], [0.28, 1.21, 37.62], [3.22, 1.21, 37.62], [1.75, 3.17, 37.62], [1.75, 1.21, 35.68], [3.22, 3.17, 35.68], [0.28, 3.17, 35.68], [4.69, 1.21, 35.68], [4.69, 3.17, 33.74], [0.28, 1.21, 33.74], [3.22, 1.21, 33.74], [1.75, 3.17, 33.74], [1.75, 1.21, 31.8], [3.22, 3.17, 31.8], [0.28, 3.17, 31.8], [4.69, 1.21, 31.8], [4.69, 7.11, 41.49], [0.28, 5.14, 41.49], [3.22, 5.14, 41.49], [1.75, 7.11, 41.49], [1.75, 5.14, 39.56], [3.22, 7.11, 39.56], [0.28, 7.11, 39.56], [4.69, 5.14, 39.56], [4.69, 7.11, 37.62], [0.28, 5.14, 37.62], [3.22, 5.14, 37.62], [1.75, 7.11, 37.62], [1.75, 5.14, 35.68], [3.22, 7.11, 35.68], [0.28, 7.11, 35.68], [4.69, 5.14, 35.68], [4.69, 7.11, 33.74], [0.28, 5.14, 33.74], [3.22, 5.14, 33.74], [1.75, 7.11, 33.74], [1.75, 5.14, 31.8], [3.22, 7.11, 31.8], [0.28, 7.11, 31.8], [4.69, 5.14, 31.8], [4.69, 11.04, 41.49], [0.28, 9.08, 41.49], [3.22, 9.08, 41.49], [1.75, 11.04, 41.49], [1.75, 9.08, 39.56], [3.22, 11.04, 39.56], [0.28, 11.04, 39.56], [4.69, 9.08, 39.56], [4.69, 11.04, 37.62], [0.28, 9.08, 37.62], [3.22, 9.08, 37.62], [1.75, 11.04, 37.62], [1.75, 9.08, 35.68], [3.22, 11.04, 35.68], [0.28, 11.04, 35.68], [4.69, 9.08, 35.68], [4.69, 11.04, 33.74], [0.28, 9.08, 33.74], [3.22, 9.08, 33.74], [1.75, 11.04, 33.74], [1.75, 9.08, 31.8], [3.22, 11.04, 31.8], [0.28, 11.04, 31.8], [4.69, 9.08, 31.8]], "relaxed_positions_A": [[0.82, 1.59, 6.51], [4.79, 10.03, 6.84], [3.76, 4.32, 6.51], [1.85, 7.67, 6.85], [1.24, 9.85, 6.81], [4.61, 2.26, 6.97], [4.18, 7.85, 6.81], [1.67, 3.64, 6.97], [0.28, 0.32, 8.4], [3.23, 5.58, 8.4], [0.26, 6.09, 8.64], [3.19, 11.62, 8.64], [4.49, 7.27, 8.78], [1.43, 4.41, 8.91], [4.36, 1.49, 8.91], [1.54, 10.44, 8.77], [5.47, 9.19, 8.91], [0.03, 3.01, 9.41], [2.97, 2.89, 9.42], [2.53, 8.52, 8.91], [1.24, 1.54, 10.9], [4.63, 10.25, 10.91], [4.18, 4.36, 10.9], [1.69, 7.46, 10.91], [1.18, 10.56, 10.84], [4.71, 1.02, 10.92], [4.12, 7.15, 10.84], [1.77, 4.88, 10.92], [0.18, 2.82, 12.68], [5.7, 8.99, 12.68], [2.76, 8.72, 12.68], [3.12, 3.09, 12.68], [1.42, 4.43, 12.95], [4.46, 7.37, 12.95], [1.52, 10.34, 12.95], [4.36, 1.47, 12.95], [0.0, 5.9, 13.13], [2.94, 0.0, 13.13], [0.0, 0.0, 13.33], [2.94, 5.9, 13.33], [1.19, 1.45, 14.99], [4.69, 10.35, 14.99], [4.13, 4.45, 14.99], [1.75, 7.35, 14.99], [1.32, 9.95, 14.99], [4.56, 1.86, 14.99], [4.26, 7.76, 14.99], [1.62, 4.04, 14.99], [0.0, 0.0, 16.65], [2.94, 5.9, 16.65], [0.0, 5.9, 16.86], [2.94, 0.0, 16.86], [4.46, 7.37, 17.04], [1.42, 4.43, 17.04], [4.36, 1.47, 17.04], [1.52, 10.34, 17.04], [5.7, 8.99, 17.3], [0.18, 2.82, 17.3], [3.12, 3.09, 17.3], [2.76, 8.72, 17.3], [1.23, 1.52, 19.09], [4.65, 10.28, 19.09], [4.17, 4.38, 19.09], [1.71, 7.42, 19.09], [1.18, 10.69, 19.09], [4.7, 1.11, 19.09], [4.12, 7.01, 19.09], [1.76, 4.79, 19.09], [0.18, 2.82, 20.87], [5.7, 8.99, 20.87], [2.76, 8.72, 20.87], [3.12, 3.09, 20.87], [1.42, 4.43, 21.14], [4.46, 7.37, 21.14], [1.52, 10.34, 21.14], [4.36, 1.47, 21.14], [0.0, 5.9, 21.32], [2.94, 0.0, 21.32], [0.0, 0.0, 21.53], [2.94, 5.9, 21.53], [1.19, 1.45, 23.18], [4.69, 10.35, 23.18], [4.13, 4.45, 23.18], [1.75, 7.35, 23.18], [1.32, 9.95, 23.18], [4.56, 1.86, 23.18], [4.26, 7.76, 23.18], [1.62, 4.04, 23.18], [0.0, 0.0, 24.84], [2.94, 5.9, 24.84], [5.91, 5.85, 25.01], [2.97, 0.05, 25.01], [4.49, 7.33, 25.21], [1.46, 4.4, 25.24], [4.4, 1.5, 25.24], [1.55, 10.38, 25.21], [5.79, 8.93, 25.52], [0.3, 2.72, 25.46], [3.25, 3.18, 25.46], [2.86, 8.79, 25.53], [1.2, 1.6, 27.44], [4.54, 10.29, 27.14], [4.12, 4.34, 27.45], [1.6, 7.39, 27.18], [1.29, 10.96, 27.19], [4.68, 1.34, 27.39], [4.22, 6.79, 27.2], [1.74, 4.54, 27.39], [0.08, 2.88, 29.55], [5.86, 8.87, 28.49], [2.91, 8.85, 28.51], [3.02, 2.99, 29.56], [1.42, 4.58, 29.5], [4.42, 7.49, 29.13], [1.47, 10.22, 29.1], [4.37, 1.33, 29.48], [5.95, 6.15, 29.5], [2.97, 11.59, 29.56], [-0.01, 11.6, 29.62], [2.94, 6.08, 29.58], [4.46, 2.91, 41.53], [0.05, 0.95, 41.53], [2.99, 0.95, 41.53], [1.52, 2.91, 41.53], [1.52, 0.95, 39.59], [2.99, 2.91, 39.59], [0.05, 2.91, 39.59], [4.46, 0.95, 39.59], [4.46, 2.91, 37.66], [0.05, 0.95, 37.66], [2.99, 0.95, 37.66], [1.52, 2.91, 37.66], [1.51, 0.93, 35.76], [2.99, 2.89, 35.72], [0.06, 2.91, 35.73], [4.48, 0.93, 35.73], [4.47, 2.91, 33.78], [0.11, 0.94, 33.8], [2.95, 0.94, 33.85], [1.51, 2.9, 33.78], [1.59, 1.0, 31.96], [3.03, 3.05, 31.56], [0.04, 2.88, 31.54], [4.42, 1.03, 32.16], [4.46, 6.85, 41.53], [0.05, 4.88, 41.53], [2.99, 4.88, 41.53], [1.52, 6.85, 41.53], [1.52, 4.88, 39.59], [2.99, 6.85, 39.59], [0.05, 6.85, 39.59], [4.46, 4.88, 39.59], [4.46, 6.85, 37.66], [0.05, 4.88, 37.66], [2.99, 4.88, 37.66], [1.52, 6.85, 37.66], [1.57, 4.89, 35.77], [3.0, 6.87, 35.69], [0.04, 6.86, 35.68], [4.42, 4.88, 35.79], [4.43, 6.88, 33.67], [0.02, 4.91, 33.99], [3.02, 4.87, 33.84], [1.54, 6.87, 33.71], [1.41, 4.78, 32.17], [2.92, 6.53, 31.5], [0.12, 6.75, 31.53], [4.6, 4.85, 32.09], [4.46, 10.78, 41.53], [0.05, 8.82, 41.53], [2.99, 8.82, 41.53], [1.52, 10.78, 41.53], [1.52, 8.82, 39.59], [2.99, 10.78, 39.59], [0.05, 10.78, 39.59], [4.46, 8.82, 39.59], [4.46, 10.78, 37.66], [0.05, 8.82, 37.66], [2.99, 8.82, 37.66], [1.52, 10.78, 37.66], [1.52, 8.82, 35.68], [2.99, 10.78, 35.69], [0.05, 10.77, 35.68], [4.46, 8.83, 35.66], [4.46, 10.77, 33.69], [0.05, 8.81, 33.69], [2.98, 8.83, 33.7], [1.52, 10.77, 33.69], [1.52, 8.88, 31.84], [3.08, 10.87, 31.51], [-0.02, 10.93, 31.52], [4.43, 8.76, 31.82]], "largest_force_eV_per_A": 0.072}, "run_times": ["structure search with the learned potential PET-MAD and D3 (192 atoms): 436 s on 16 vCPUs (Intel Xeon).", "r²SCAN+rVV10 potentials and edges of a bulk crystal in our DFT code (40 atoms): 16 s on 16 vCPUs (Intel Xeon).", "HSE06 band edges of a bulk crystal in our DFT code (40 atoms): 50 s on 60 vCPUs (AMD EPYC).", "r²SCAN+rVV10 relaxation of a slab in our DFT code, 5 runs (192 atoms): 1,181 to 3,441 s each on 60 vCPUs (AMD EPYC, Intel Xeon).", "r²SCAN+rVV10 single point of a slab in our DFT code, 3 runs (192 atoms): 343 to 680 s each on 60 vCPUs (AMD EPYC, Intel Xeon).", "r²SCAN+rVV10 relaxation of a slab in our DFT code, 4 runs (72 to 120 atoms): 123 to 224 s each on 16 vCPUs (AMD EPYC).", "r²SCAN+rVV10 single point of a slab in our DFT code, 4 runs (72 to 120 atoms): 68 to 109 s each on 16 vCPUs (AMD EPYC, Intel Xeon)."]}